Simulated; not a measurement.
{"formula": "K2Ir(IO3)6", "space_group": "R-3", "property": "Bader charges", "method": {"name": "r²SCAN, with Bader's analysis of the density", "program": "our DFT code", "known_error": "In our tests on over 100 crystals, our DFT code's and VASP's mean charges of an element differed by 0.01 e in the median, and by about 0.3 e at most, in perchlorates, where our DFT code's match a calculation with all the electrons."}, "notes": ["Sites are numbered by element in the order of the structure's list, and are given only where an element's atoms differ by 0.05 e or more.", "A Bader charge is not an oxidation state: in a salt it's usually smaller, and in an alloy it also counts how the atoms share the space.", "Our own script averages the atoms' charges, and gives any maximum of the density on a bond between two like atoms of a non-metal or metalloid to those atoms.", "The values leave out spin–orbit coupling.", "The remaining notes are on the crystal's structure and ground state.", "With spin–orbit coupling a gap in r²SCAN is usually too narrow, so it needn't be nearer the real one than the gap without.", "The magnetic orders were compared without spin–orbit coupling, which is strong on Ir, and can change which is lowest.", "r²SCAN can choose the wrong magnetic order, or give one to a crystal that really has none."], "caution": "The crystal's structure or ground state is in some doubt; see the notes after the results.", "structure": {"cell": {"a": 11.248, "c": 11.377}, "sites": [["K", "6c", 0, 0, 0.3255], ["Ir", "3a", 0, 0, 0], ["I", "18f", 0.0177, 0.4093, 0.7748], ["O", "18f", 0.0556, 0.5728, 0.3608], ["O", "18f", 0.0677, 0.5404, 0.1187], ["O", "18f", 0.0912, 0.164, 0.1039]], "relaxed_in": "r²SCAN", "starting_structure": "a guess, made by putting other elements into another crystal's structure, and relaxing or resizing it with learned potentials"}, "values": {"mean_charges_e": {"K": 0.89, "Ir": 1.91, "I": 2.67, "O": -1.09}, "charges_of_unlike_sites_e": {"O1": -1.12, "O2": -1.1, "O3": -1.06}, "mean_basin_volumes_Å3": {"K": 19.5, "Ir": 12.0, "I": 16.3, "O": 14.8}}, "ground_state": {"method": "r²SCAN", "program": "our DFT code", "energy_above_hull_meV_per_atom": 0, "magnetic_order": "antiferromagnetic"}, "notes_on_the_results": {"notes": ["The remaining notes are on the crystal's structure and ground state.", "The spins lie 7.5 Å or more apart and hardly couple, so they would be paramagnetic at all but the lowest temperatures.", "The ground state's band edges weren't searched for again with spin–orbit coupling, so its gap with that may be too wide.", "Without a U, the gap in r²SCAN of a compound with moments on an open d shell can be several times too narrow.", "Spin–orbit coupling takes the ground state's largest spin moment from 0.48 to 0.33 μB."]}, "run_times": {"this_property": ["Our DFT code, r²SCAN single point with Bader charges (54 atoms, 4×4×4 k-mesh, spin-polarised): 3.2 min on 16 vCPUs (Intel Xeon)."]}}